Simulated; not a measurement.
{"formula": "CaPtF5", "space_group": "C2/c", "property": "Bader charges", "method": {"name": "r²SCAN, with Bader's analysis of the density", "program": "our DFT code", "known_error": "In our tests on over 100 crystals, our DFT code's and VASP's mean charges of an element differed by 0.01 e in the median, and by about 0.3 e at most, in perchlorates, where our DFT code's match a calculation with all the electrons."}, "notes": ["A Bader charge is not an oxidation state: in a salt it's usually smaller, and in an alloy it also counts how the atoms share the space.", "Our own script averages the atoms' charges, and gives any maximum of the density on a bond between two like atoms of a non-metal or metalloid to those atoms.", "The values leave out spin–orbit coupling.", "The remaining notes are on the crystal's structure and ground state.", "With spin–orbit coupling a gap in r²SCAN is usually too narrow, so it needn't be nearer the real one than the gap without.", "The magnetic orders were compared without spin–orbit coupling, which is strong on Pt, and can change which is lowest.", "r²SCAN can choose the wrong magnetic order, or give one to a crystal that really has none."], "caution": "The crystal's structure or ground state is in some doubt; see the notes after the results.", "structure": {"cell": {"a": 9.304, "b": 6.436, "c": 8.348, "beta": 116.82}, "sites": [["Ca", "4e", 0, 0.4642, 0.25], ["Pt", "4a", 0, 0, 0], ["F", "4e", 0, 0.1101, 0.25], ["F", "8f", 0.0039, 0.3063, 0.971], ["F", "8f", 0.2362, 0.0074, 0.62]], "relaxed_in": "r²SCAN", "starting_structure": "a guess, made by putting other elements into another crystal's structure, and relaxing or resizing it with learned potentials"}, "values": {"mean_charges_e": {"Ca": 1.72, "Pt": 1.68, "F": -0.68}, "mean_basin_volumes_Å3": {"Ca": 12.2, "Pt": 15.2, "F": 16.1}}, "ground_state": {"method": "r²SCAN", "program": "our DFT code", "energy_above_hull_meV_per_atom": 106, "magnetic_order": "antiferromagnetic"}, "notes_on_the_results": {"notes": ["The basins leave out 3% of the cell, where the density is under 0.001 electrons per bohr³.", "The remaining notes are on the crystal's structure and ground state.", "Without a U, the gap in r²SCAN of a compound with moments on an open d shell can be several times too narrow."]}, "run_times": {"this_property": ["Our DFT code, r²SCAN single point with Bader charges (14 atoms, 189 k-points, spin-polarised): 38 s on 16 vCPUs (AMD EPYC)."]}}